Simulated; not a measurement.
{"property": "structure and energy of a dislocation's core", "host": "InN", "host_structure": "wurtzite", "dislocation": "basal 30° Shockley partial", "burgers_vector": "1/3⟨1-100⟩, 2.05 Å long", "line": "⟨11-20⟩", "glide_plane": "(0001)", "form": "N core: shuffle set, without the glide set's core column; In core: another bonding, which relaxed from the start 'shuffle set, without the glide set's core column'", "series": "The basal 30° Shockley partial by host and by form, and the dislocations of InN.", "cell": "A periodic cell of 284 atoms, 7.1 Å long along the line, has two straight dislocations of opposite sign, joined by a ribbon of I2 stacking fault. Each lies 16 Å from the nearest other, and the cell was strained to cancel its mean stress, except along the line. The two cores are chemically unlike, and can carry opposite charges, which shifts each one's electrostatic potential.", "method": "Plane-wave PAW DFT, at 0 K, with no vibrations or spin–orbit coupling. Every run has a cutoff of 330 eV (the middle of its fade, and below the program's default for many elements) and Gaussian smearing of 0.01 eV. r²SCAN relaxed the structures, at its own lattice. The values in HSE06 and LAK are single points on those, scaled for LAK to its own volume. Each supercell's energy follows the DFT code's search for lower electronic states, magnetic ones included. Forces are under 0.005 eV/Å on a 1×1×2 k-mesh that is shifted by a quarter step. The final energies and bands are on Γ-centred meshes, of 1×1×6 in r²SCAN and LAK, and 1×1×4 in HSE06.", "search": "Classical potentials, fitted to other crystals of this sort or to this one, relaxed 718 starts from elasticity, some after heating. DFT relaxed 3 of their low or well-known forms. The learned potential PET-MAD then relaxed 320 random leaps from the lowest, and DFT relaxed 2 of its other forms. Only neutral, stoichiometric cells of this period were tried.", "definition": "Energies are for each Å of one dislocation, as the mean of the two. The excess is over the same atoms in the perfect crystal, and depends on this cell. The core's energy is that less the array's anisotropic elastic energy and the fault's, such that a lone dipole of width d along x has 2 E_core + 2 K ln(d/b) + γd. So it depends on the choice of b as the core's radius. The excess volume is the cell's over the crystal's for the same atoms, at the crystal's length along the line. It includes the change that would cancel the relaxation's leftover stress, by linear elasticity. Forms are compared by the core's energy, with r²SCAN's elastic and fault energies in every method.", "known_errors": "This kind of calculation missed its check against measurements. Only 4 of 11 HSE06 level depths were within a factor of 1.5 (median error 61%), and those of partials in CdTe, ZnSe and GaN, which charge each other in these cells, were 680–850% too deep. r²SCAN matched 9 of 11 imaged forms, no better than guessing, missing AlN's edge and GaN's mixed core. Two spacings in CdTe were 1% and 11% too wide. Energies and bond lengths are unchecked. For the lowest forms of 12 partials and Lomer dislocations, a cell with 1.8 times the atoms changed the core's energy by 0.005 eV/Å (2%) on average, and the array's HSE06 gap by 0.05 eV (5%). Split and metallic cores can change several times as much. In 19 random cases, twice as many leaps from another seed found a lower form twice, by up to 0.015 eV/Å (4%), and once missed the first search's, by 0.07 eV/Å (12%). In 58 tests of r²SCAN, PBEsol and RPBE on small cells, these settings gave forces within 0.5% of those at 600 eV with the default cores.", "doubts": ["Some of these results are doubtful; see the notes after them."], "excess_energy_eV_per_ang": {"r²SCAN": 1.005, "HSE06": 1.045, "LAK": 0.997}, "agreement": "They span 0.048 eV/Å, or 5% of their mean size.", "in_r²SCAN": {"core_energy_eV_per_ang": 0.741, "elastic_energy_eV_per_ang": 0.22, "prefactor_K_eV_per_ang": 0.128, "fault_energy_mJ_per_m2": 84, "excess_volume_ang3_per_ang": 3.6, "crystal": {"lattice_ang": {"a": 3.548, "c": 5.722}, "stiffness_GPa": {"C11": 223, "C12": 110, "C13": 91, "C33": 228, "C44": 51}}}, "forms": {"energy_over_r²SCAN's_lowest_form_eV_per_ang": {"glide set, unreconstructed": {"r²SCAN": 0.0, "HSE06": 0.0, "LAK": 0.0}, "N core: shuffle set, without the glide set's core column; In core: another bonding, which relaxed from the start 'shuffle set, without the glide set's core column'": {"r²SCAN": 0.459, "HSE06": 0.449, "LAK": 0.443}}, "agreement": "No method puts another form more than 0.005 eV/Å below r²SCAN's lowest.", "starts_that_gave_no_form_of_their_own": {"glide set, with its core atoms paired along the line": "It became like the form: glide set, unreconstructed."}}, "Kohn_Sham_levels": {"about": "In eV above the perfect crystal's valence edge, as the potential at the atoms farthest from the cores places it, and at the mesh's k-points. They include the shifts from the array's strain and its fault. Where has_gap is false, bands overlap or are partly filled. bands has up to four filled and four empty ones that reach into the gap (in a magnetic cell each is one spin's), each as its lowest and highest level, its filling, and at its end nearest mid-gap its shares within 2.3 bonds of the N core and the In core (where an even spread gives 0.11).", "r²SCAN": {"crystal's_gap": 0.08, "highest_filled_level": 0.34, "lowest_empty_level": 0.4, "has_gap": true, "sum_of_the_moments'_sizes_muB": 4.02}, "HSE06": {"crystal's_gap": 0.68, "highest_filled_level": 0.6, "lowest_empty_level": 0.91, "has_gap": true, "sum_of_the_moments'_sizes_muB": 4.08, "bands": [[-0.09, 0.41, 1.0, 0.84, 0.01], [0.14, 0.34, 1.0, 0.8, 0.0], [0.47, 0.6, 1.0, 0.88, 0.0], [0.59, 0.6, 1.0, 0.88, 0.0]]}, "LAK": {"crystal's_gap": 0.23, "highest_filled_level": 0.47, "lowest_empty_level": 0.51, "has_gap": true, "sum_of_the_moments'_sizes_muB": 4.08}}, "structure_in_r²SCAN": {"about": "z is along the line, and y normal to (0001). The atoms nearest to a core are given as element, x, y and z in Å from its middle, and Löwdin charge in e (less the cell's mean). Atoms count as bonded within 1.2 times the crystal's bond, and like ones that share no unlike neighbour within 1.22 times their covalent radii's sum and 1.4 bonds (1.5 if both lack a neighbour). A core is named after the element of most of its oddly bonded atoms.", "cell_ang": [[18.85, -17.15, 0.64], [17.95, 17.15, -0.86], [0.0, 0.0, 7.1]], "N core": {"period_ang": 3.55, "in_7.10_ang_of_line": {"rings_of_3_4_5_or_7_atoms": {}, "atoms_without_their_four_usual_neighbours": {"N bonded to 3 In": 6}}, "shortest_and_longest_bonds_ang": {"In–N": [2.1, 2.21]}, "least_and_greatest_bond_angle_deg": [96, 126], "least_and_greatest_Voronoi_volume_percent_over_the_crystal's": [-2.6, 36.5], "electron's_potential_energy_around_it_over_the_far_atoms'_eV": 0.05, "atoms": ["N -0.08 1.96 3.22 -0.85", "N -0.08 1.96 6.76 -0.85", "N 1.88 -1.07 6.22 -0.66", "N 1.88 -1.07 2.67 -0.66", "N -2.08 -1.07 3.62 -0.67", "N -2.08 -1.07 0.07 -0.67", "In 0.87 2.55 4.99 0.89", "In 0.87 2.55 1.44 0.89", "In 2.70 -0.20 0.91 0.91", "In 2.70 -0.20 4.45 0.91", "In -2.90 -0.22 1.84 0.93", "In -2.90 -0.22 5.39 0.93", "In -2.07 2.59 3.41 0.89", "In -2.07 2.59 6.95 0.89", "In 1.41 -3.15 5.93 0.91", "In 1.41 -3.15 2.38 0.91", "N 2.93 1.91 4.75 -0.89", "N 2.93 1.91 1.20 -0.89", "In -1.69 -3.17 0.33 0.91", "In -1.69 -3.17 3.88 0.91", "N -3.10 1.90 5.19 -0.90", "N -3.10 1.90 1.64 -0.90", "N 0.35 -3.83 4.14 -0.88", "N 0.35 -3.83 0.60 -0.88"]}, "In core": {"period_ang": 3.55, "in_7.10_ang_of_line": {"rings_of_3_4_5_or_7_atoms": {"5": 8}, "atoms_without_their_four_usual_neighbours": {"In bonded to 1 In and 3 N": 4, "In bonded to 2 In and 3 N": 2}}, "shortest_and_longest_bonds_ang": {"In–N": [2.14, 2.21], "In–In": [3.16, 3.17]}, "least_and_greatest_bond_angle_deg": [63, 148], "least_and_greatest_Voronoi_volume_percent_over_the_crystal's": [-2.5, 25.2], "electron's_potential_energy_around_it_over_the_far_atoms'_eV": -0.11, "atoms": ["In -1.51 0.84 4.32 0.66", "In -1.51 0.84 0.77 0.66", "In 0.11 -1.85 0.33 0.69", "In 0.11 -1.85 3.88 0.69", "In 1.73 0.84 0.01 0.67", "In 1.73 0.84 3.56 0.67", "N -2.63 0.22 6.08 -0.87", "N -2.63 0.22 2.53 -0.87", "N -0.86 -2.60 2.11 -0.88", "N -0.86 -2.60 5.66 -0.88", "N 2.85 0.24 1.79 -0.88", "N 2.85 0.24 5.34 -0.88", "N -1.40 2.99 1.13 -0.87", "N -1.40 2.99 4.68 -0.87", "N 2.10 -2.62 0.16 -0.89", "N 2.10 -2.62 3.71 -0.89", "N 1.69 3.01 6.80 -0.88", "N 1.69 3.01 3.26 -0.88", "In -2.89 -1.93 5.87 0.90", "In -2.89 -1.93 2.32 0.90", "In 3.09 -1.92 1.93 0.90", "In 3.09 -1.92 5.47 0.90", "In -0.35 3.71 2.94 0.88", "In -0.35 3.71 6.48 0.88"]}}, "notes_on_the_results": {"doubts": ["In r²SCAN this cell has little or no gap, so its energy and structure may depend on the few k-points along the line, and a hybrid's gap or moments there can be false."]}, "run_times": ["r²SCAN relaxations of a clean dipole's atoms and cell, in the DFT code, 4 runs (284 to 288 atoms): 717 to 3,972 s each on 16 vCPUs (AMD EPYC).", "r²SCAN single point of a clean dipole, with a search for lower electronic states, in the DFT code (284 atoms): 68 s on one H200.", "HSE06 single point of a clean dipole, with a search for lower electronic states, in the DFT code (284 atoms): 56 s on one H200.", "LAK single point of a clean dipole, with a search for lower electronic states, in the DFT code (284 atoms): 80 s on one H100.", "r²SCAN relaxations of the stacking fault alone, in the DFT code (12 atoms): 63 s on 8 vCPUs (AMD EPYC).", "a search for other forms of the cores, with the learned potential PET-MAD, 2 runs (284 to 288 atoms): 470 to 516 s each on 16 vCPUs (AMD EPYC, Intel Xeon).", "r²SCAN single point of the perfect supercell, with a search for lower electronic states, in the DFT code (288 atoms): 21 s on one H200.", "HSE06 single point of the perfect supercell, with a search for lower electronic states, in the DFT code (288 atoms): 36 s on one H200.", "LAK single point of the perfect supercell, with a search for lower electronic states, in the DFT code (288 atoms): 23 s on one H200."]}